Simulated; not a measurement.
{"formula": "BaCa6V4O17", "space_group": "R-3m", "property": "effective masses", "method": {"name": "r²SCAN without spin–orbit coupling or phonons, as the bare bands' conductivity masses, averaged over each edge's carriers at 300 K", "program": "The DFT code and BoltzTraP2 26.3.1"}, "notes": ["A carrier's mass is the harmonic mean over directions.", "The distance to the next band is the least at one k-point, among the states within 0.1 eV of the edge.", "A density-of-states mass gives the effective density of states at 300 K, and can lie under the conductivity mass where a band isn't parabolic.", "Values are capped at 50 mₑ. A heavier mass is only rough, and the interpolation's noise can make it far too light.", "Coordinates of k are in the reciprocal axes of the conventional cell.", "The remaining notes are on the crystal's structure and ground state.", "In our tests on thirteen oxides of pentavalent V, the gap in r²SCAN was from 13% narrower than the measured one to 30% wider, and more often wider."], "caution": "Some of these results are doubtful; see the notes after them.", "values": {"electron_mass_mₑ": 38, "electron_masses_by_direction_mₑ": {"in the ab plane": 29, "along c": "over 50"}, "electron_density_of_states_mass_mₑ": 31, "effective_density_of_conduction_states_at_300_K_per_cm3": 4.2e+21, "conduction_bottom_at": "zone-boundary point k = (0, 0.5, 1)", "distance_to_the_next_conduction_band_eV": 0.0, "hole_mass_mₑ": "over 50", "hole_masses_by_direction_mₑ": {"in the ab plane": 45, "along c": "over 50"}, "hole_density_of_states_mass_mₑ": 24, "effective_density_of_valence_states_at_300_K_per_cm3": 2.9e+21, "valence_top_at": "zone-boundary point k = (0, 0.5, 1)", "distance_to_the_next_valence_band_eV": 0.0}, "structure": {"cell": {"a": 7.245, "c": 26.159}, "sites": [["Ba", "3a", 0, 0, 0], ["Ca", "18h", 0.1528, 0.8472, 0.4373], ["V", "6c", 0, 0, 0.1353], ["V", "6c", 0, 0, 0.3173], ["O", "3b", 0, 0, 0.5], ["O", "6c", 0, 0, 0.2009], ["O", "6c", 0, 0, 0.3842], ["O", "18h", 0.1256, 0.8744, 0.7074], ["O", "18h", 0.1287, 0.8713, 0.1159]], "relaxed_in": "r²SCAN", "starting_structure": "a guess, made by putting other elements into another crystal's structure, and relaxing or resizing it with learned potentials"}, "ground_state": {"method": "r²SCAN", "program": "dft", "energy_above_hull_meV_per_atom": 0, "magnetic_order": "none"}, "notes_on_the_results": {"notes": ["Electrons, whose edge lies at the zone-boundary point k = (0, 0.5, 1): 28.9 mₑ in the ab plane and 110 along c, with a harmonic mean of 38.5. Their density-of-states mass, with all bands and valleys, is 30.6 mₑ. At the edge's own wavevector, the next band lies 0.05 eV higher. Among the states within 0.1 eV of the edge, that vertical distance falls to zero.", "Holes, whose edge lies at the zone-boundary point k = (0, 0.5, 1): 45.2 mₑ in the ab plane and 79 along c, with a harmonic mean of 53. Their density-of-states mass, with all bands and valleys, is 23.8 mₑ. At the edge's own wavevector, the next band lies 0.05 eV lower. Among the states within 0.1 eV of the edge, that vertical distance falls to zero.", "A check of the slopes at some points suggests that the interpolation makes the electrons about 9% too heavy."], "on_the_method": {"known_error": "We have no test on bands as narrow as its electrons' and holes', whose masses depend strongly on the functional, and whose real carriers often hop as small polarons."}}, "run_times": {"this_property": ["r²SCAN single point with band energies, 4 runs (28 atoms, 25 k-points): from 9 s (bands at 28 k-points) to 65 s (bands at 320 k-points) on 16 vCPUs (AMD EPYC), summing to 2.3 min.", "r²SCAN single point with band energies (28 atoms, 25 k-points, bands at 1 k-point): 9 s on 4 vCPUs (AMD EPYC).", "BoltzTraP2, band interpolation and Boltzmann transport (28 atoms, 11 bands, 51 irreducible k-points): 5 s on 4 vCPUs (Intel Xeon).", "Together these used 38 vCPU-minutes."]}}